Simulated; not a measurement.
{"formula": "CaAlSiN3", "space_group": "P2_1", "property": "band gap", "method": {"name": "HSE06, without phonons or spin–orbit coupling, but for the values that name the coupling", "program": "dft"}, "notes": ["HSE06's band edges were sought on its k-mesh, at points where the ground state's bands lie at or near their edges, and where its own levels pointed to a narrower gap. So a place that symmetry doesn't fix is usually taken from those bands, and is only rough.", "Coordinates of k are in the reciprocal axes of the conventional cell."], "values": {"band_gap_eV": 4.74, "gap_type": "indirect", "valence_top_at": "near k = (0, 0.17, 0)", "conduction_bottom_at": "Γ", "least_direct_gap_eV": 4.77, "least_direct_gap_at": "Γ", "band_gap_with_spin_orbit_eV": 4.74}, "measured": ["Measured on CaAlSiN3 (orthorhombic, Cmc21): band gap 4.91 eV.", "Measured on CaAlSiN3 (Cmc21): optical gap 5.3 eV (powder, absorption edge, approximate, diffuse reflection)."], "structure": {"cell": {"a": 5.648, "b": 5.043, "c": 5.662, "beta": 119.6}, "sites": [["Ca", "2a", 0.1905, 0, 0.0059], ["Al", "2a", 0.1683, 0.4686, 0.6528], ["Si", "2a", 0.4833, 0.9722, 0.6499], ["N", "2a", 0.1739, 0.1059, 0.5836], ["N", "2a", 0.2604, 0.5061, 0.0166], ["N", "2a", 0.4213, 0.6305, 0.5672]], "relaxed_in": "r²SCAN", "starting_structure": "a guess, made by putting other elements into another crystal's structure, and relaxing or resizing it with learned potentials"}, "ground_state": {"method": "r²SCAN", "program": "dft", "energy_above_hull_meV_per_atom": 0, "band_gap_eV": 3.83, "magnetic_order": "none"}, "notes_on_the_results": {"notes": ["At their nearest, the two edges' k-points lie 0.21 Å⁻¹ apart.", "Spin–orbit coupling doesn't change the gap in r²SCAN on this structure, and so is taken not to change HSE06's."], "on_the_method": {"known_error": "In our tests on crystals other than halides to which it gave 4 to 6 eV, HSE06 missed 14 measured band gaps by 0.4 eV on average, nearly always too narrow, and 28 edges of absorption by as much, either way."}}, "run_times": {"this_property": ["HSE06 single point with band energies (12 atoms, 36 k-points, bands at 4 k-points): 15 s on 16 vCPUs (AMD EPYC).", "r²SCAN+SOC single point with band energies (12 atoms, 64 k-points, with a search for the band edges over many further k-points): 26 s on 16 vCPUs (AMD EPYC).", "Together these used 11 vCPU-minutes.", "Of these, the runs added for a study of the band edges with spin–orbit coupling (methods run: r²SCAN+SOC) used 6.9 vCPU-minutes.", "A calculation may also rest on runs that weren't added for it."]}}